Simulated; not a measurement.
{"formula": "BaAu2Ge", "space_group": "I-4m2", "property": "Bader charges", "method": {"name": "r²SCAN, with Bader's analysis of the density", "program": "our DFT code", "known_error": "In our tests on over 100 crystals, our DFT code's and VASP's mean charges of an element differed by 0.01 e in the median, and by about 0.3 e at most, in perchlorates, where our DFT code's match a calculation with all the electrons."}, "notes": ["A Bader charge is not an oxidation state: in a salt it's usually smaller, and in an alloy it also counts how the atoms share the space.", "Our own script averages the atoms' charges, and gives any maximum of the density on a bond between two like atoms of a non-metal or metalloid to those atoms.", "Electrons between the atoms, as in an electride, count as an atom's unless the density has a maximum there.", "The values leave out spin–orbit coupling."], "values": {"mean_charges_e": {"Ba": 1.38, "Au": -0.67, "Ge": -0.03}, "mean_basin_volumes_Å3": {"Ba": 26.6, "Au": 30.6, "Ge": 19.5}}, "structure": {"cell": {"a": 4.699, "c": 9.714}, "sites": [["Ba", "2a", 0, 0, 0], ["Au", "4e", 0, 0, 0.352], ["Ge", "2c", 0, 0.5, 0.25]], "relaxed_in": "r²SCAN", "starting_structure": "a guess, made by putting other elements into another crystal's structure, and relaxing or resizing it with learned potentials"}, "ground_state": {"method": "r²SCAN", "program": "our DFT code", "energy_above_hull_meV_per_atom": 8, "magnetic_order": "none"}, "run_times": {"this_property": ["Our DFT code, r²SCAN single point with Bader charges (4 atoms, 2,025 k-points): 29 s on 4 vCPUs (AMD EPYC)."]}}